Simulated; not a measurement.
{"material": "R-3m AgScO₂(0001) on F-43m BN(110)", "family": "junctions of semiconductors and insulators", "design": {"substrate": "BN F-43m", "film": "AgScO2", "fit": 1}, "method": "One abrupt interface between two stoichiometric slabs in vacuum, at 0 K, with the film strained to the substrate. Indices are on the axes of each space group's standard setting. Each crystal was relaxed beforehand in r²SCAN+rVV10 in VASP. The learned potential PET-MAD ranked its faces and endings, and with D3 chose the arrangement, and but for magnetic metals and some other magnets set the film's thinning and inner displacements and each slab's far face, which DFT holds as they are. r²SCAN+rVV10 in our DFT code (PAW, 480 eV, dipole correction) relaxed up to 6 Å on each side of the interface, and the same atoms of each slab alone, for up to three pairs of endings. The values are those of the pair with the highest work of separation less the cost of its two cuts, which is the potential's less what the bare slabs gain in DFT. Band edges are those of the unstrained bulk crystals in HSE06, plus any spin–orbit shift from r²SCAN in VASP, lined up by the atoms' potentials in each slab's middle, and followed to the interface along any field there.", "check_against_measurements": {"summary": "The valence offsets were compared with published measurements on 103 pairs, whatever face was measured, and the conduction offsets on 40, many of them derived from measured gaps. They were 0.91 and 0.93 eV off (root mean square). Half of the valence offsets were within 0.38 eV, but 19 missed by over 1 eV, and the worst by 3.9 eV. Sorted afterwards, those with a face that is said to be made neutral by a partly filled plane, or with a warning of a field, did no better than predicting no change, and those with a gap of over 6 eV were about 1.2 eV off. The work and the dipole are unchecked. About a fifth of the library was added after this comparison: most of its magnets, ordered alloys and semimetals, every crystal of over 24 atoms, and those with Pr, Nd or a noble gas.", "properties": {"valence offset": {"bar": "missed, with a mean error in a change of 0.92 eV, against a bar of 0.35 and 1.76 for predicting no change", "least_change_taken_as_resolved": "0.95 eV"}, "conduction offset": {"bar": "missed, with a mean error in a change of 0.70 eV, against a bar of 0.35 and 1.42 for predicting no change", "least_change_taken_as_resolved": "0.95 eV"}}}, "known_limit": "Our DFT code often warns that a k-mesh, which is shifted off Γ, lacks the crystal's symmetry. For 107 bulk crystals with that warning, the HSE06 gaps were within 0.1 eV of VASP's. Its effect on the slabs is untested.", "warnings": ["Nothing tests how far the two crystals would react in time, or whether this interface could be grown. Other faces, endings or oxygen contents can give very different values."], "caution": "Some of these results are doubtful; see the notes after them.", "substrate": {"formula": "BN", "space_group": "F-43m", "lattice_lengths_A": [3.611, 3.611, 3.611], "face": "(110)", "cells_in_the_ending": 1, "outer_planes_before_relaxing": "BN, BN at 1.3 Å, BN at 2.6 Å", "on_the_relaxed_bare_face": "each element's outermost atom lies at a depth of 0.0 Å for N and 0.2 Å for B", "hse06_gap_eV": 5.79, "r2scan_rvv10_gap_without_spin_orbit_coupling_eV": 4.96, "spin_orbit_coupling_included": false, "bare_ionisation_energy_eV": 8.0, "bare_electron_affinity_eV": 2.21}, "film": {"formula": "AgScO2", "space_group": "R-3m", "lattice_lengths_A": [3.199, 3.199, 18.572], "face": "(0001)", "cells_in_the_ending": 2, "outer_planes_before_relaxing": "Ag, O₂ at 2.1 Å", "on_the_relaxed_bare_face": "each element's outermost atom lies at a depth of 0.0 Å for Ag, 1.4 Å for O and 2.4 Å for Sc", "note": "The lattice lengths are the unstrained crystal's, and the bare levels the strained film's.", "hse06_gap_eV": 3.52, "r2scan_rvv10_gap_without_spin_orbit_coupling_eV": 2.52, "spin_orbit_coupling_included": true, "bare_ionisation_energy_eV": 4.68, "bare_electron_affinity_eV": 1.16}, "fit": "8 cells of AgScO₂(0001) on 8 of BN(110), with [5-1-40] along [3-3-2], in 73.7 Å² and 272 atoms; the film is strained by +4.8% and −0.8% in the plane and −0.7% along its normal", "values": {"valence_offset_eV": 2.52, "conduction_offset_eV": 0.25, "work_of_separation_J_per_m2": 1.08, "shortest_distance_across_A": 2.09, "interface_dipole_eV": -0.79, "alignment": "staggered (type II), with the lower conduction edge in BN and the higher valence edge in AgScO₂"}, "standard_errors": {}, "definitions": {"valence_offset_eV": "The film's valence edge less the substrate's.", "conduction_offset_eV": "The film's conduction edge less the substrate's.", "work_of_separation_J_per_m2": "The energy to part the interface into two relaxed slabs, with the film still strained.", "shortest_distance_across_A": "The shortest distance between an atom of the substrate and one of the film.", "interface_dipole_eV": "How far joining raises the film's levels against the substrate's, from where a common vacuum level puts them."}, "search": ["the learned potential PET-MAD, with D3's dispersion, relaxed 32 placings, and has a work of separation of 1.18 J/m² for this one", "BN ends, before relaxing and in one cell of its face, in BN, BN at 1.3 Å, BN at 2.6 Å", "AgScO₂(0001) is made neutral by a partly filled outer plane, and ends, before relaxing and in 2 cells of its face, in Ag, O₂ at 2.1 Å"], "other_endings": [], "bonding": "shortest distance across 2.09 Å (Ag–N, the film's atom first); contacts within 1.17 times their covalent radii and 0.7 Å of both atoms' shortest: Ag–N 5.4 per nm² at 2.09–2.39 Å, Ag–B 5.4 per nm² at 2.33–2.64 Å", "structure": {"cell_A": [[-7.659, -3.611, 0.0], [5.106, -7.221, 0.0], [0.0, 0.0, 44.8]], "symbols": "B N B N B N B N B N B N B N B N B N B N B N B N B N B N B N B N B N B N B N B N B N B N B N B N B N B N B N B N B N B N B N B N B N B N B N B N B N B N B N B N B N B N B N B N B N B N B N B N B N B N B N B N B N B N B N B N B N B N B N B N B N B N B N B N B N B N B N B N B N B N B N B N B N B N B N B N B N B N B N B N B N B N B N B N B N B N B N B N Ag O O Sc Sc O O Ag Ag O O Sc Sc O O Ag Ag O O Sc Sc O O Ag Ag O O Sc Sc O O Ag Ag O O Sc Sc O O Ag Ag O O Sc Sc O O Ag Ag O O Sc Sc O O Ag Ag O O Sc Sc O O Ag Ag O O Sc Sc O O Ag Ag O O Sc Sc O O Ag Ag O O Sc Sc O O Ag Ag O O Sc Sc O O Ag", "substrate_atoms": 176, "positions_from_the_learned_potential_A": [[-0.0, -7.41, 6.81], [1.28, -8.07, 6.59], [-3.83, -1.81, 7.81], [-5.11, -2.69, 7.83], [-5.11, -3.61, 9.15], [1.28, -8.13, 9.14], [-3.83, -1.81, 10.4], [-5.11, -2.71, 10.4], [0.0, -7.22, 11.68], [1.28, -8.12, 11.68], [-3.83, -1.81, 12.96], [-5.11, -2.71, 12.96], [-5.11, -3.61, 14.23], [1.28, -8.12, 14.23], [-3.83, -1.81, 15.51], [-5.11, -2.71, 15.51], [-5.11, -3.61, 16.76], [1.27, -8.13, 16.79], [-3.83, -1.81, 18.1], [-5.11, -2.7, 18.11], [-5.1, -3.8, 19.14], [1.27, -8.08, 19.32], [-2.55, -3.8, 6.81], [-1.28, -4.46, 6.59], [-1.28, -5.42, 7.81], [-2.55, -6.3, 7.83], [-2.55, -7.22, 9.15], [-1.28, -4.51, 9.14], [-1.28, -5.42, 10.4], [-2.55, -6.32, 10.4], [-2.55, -3.61, 11.68], [-1.28, -4.51, 11.68], [-1.28, -5.42, 12.96], [-2.55, -6.32, 12.96], [-2.55, -7.22, 14.23], [-1.28, -4.51, 14.23], [-1.28, -5.42, 15.51], [-2.55, -6.32, 15.51], [-2.55, -7.22, 16.76], [-1.28, -4.51, 16.79], [-1.27, -5.41, 18.1], [-2.55, -6.29, 18.08], [-2.53, -7.37, 19.13], [-1.27, -4.44, 19.33], [2.55, -7.41, 6.81], [-1.28, -0.85, 6.59], [-1.28, -1.81, 7.81], [-2.55, -2.69, 7.83], [-2.55, -3.61, 9.15], [-1.28, -0.9, 9.14], [-1.28, -1.81, 10.4], [-2.55, -2.71, 10.4], [2.55, -7.22, 11.68], [-1.28, -0.9, 11.68], [-1.28, -1.81, 12.96], [-2.55, -2.71, 12.96], [-2.55, -3.61, 14.23], [-1.28, -0.9, 14.23], [-1.28, -1.81, 15.51], [-2.55, -2.71, 15.51], [-2.55, -3.61, 16.76], [-1.28, -0.91, 16.78], [-1.28, -1.8, 18.09], [-2.56, -2.69, 18.1], [-2.54, -3.79, 19.13], [-1.29, -0.85, 19.32], [-0.0, -3.8, 6.81], [1.28, -4.46, 6.59], [1.28, -5.42, 7.81], [-0.0, -6.3, 7.83], [0.0, -7.22, 9.15], [1.28, -4.51, 9.14], [1.28, -5.42, 10.4], [0.0, -6.32, 10.4], [0.0, -3.61, 11.68], [1.28, -4.51, 11.68], [1.28, -5.42, 12.96], [0.0, -6.32, 12.96], [0.0, -7.22, 14.23], [1.28, -4.51, 14.23], [1.28, -5.42, 15.51], [0.0, -6.32, 15.51], [0.0, -7.22, 16.76], [1.28, -4.51, 16.78], [1.28, -5.42, 18.05], [0.0, -6.29, 18.08], [0.0, -7.39, 19.14], [1.29, -4.46, 19.31], [-0.0, -0.19, 6.81], [-6.38, -4.46, 6.59], [1.28, -1.81, 7.81], [-0.0, -2.69, 7.83], [0.0, -3.61, 9.15], [-6.38, -4.51, 9.14], [-6.38, -5.42, 10.4], [0.0, -2.71, 10.4], [0.0, -0.0, 11.68], [-6.38, -4.51, 11.68], [-6.38, -5.42, 12.96], [0.0, -2.71, 12.96], [0.0, -3.61, 14.23], [-6.38, -4.51, 14.23], [1.28, -1.81, 15.51], [0.0, -2.71, 15.51], [-0.0, -3.61, 16.76], [-6.38, -4.52, 16.78], [1.27, -1.81, 18.06], [0.0, -2.68, 18.07], [-0.01, -3.73, 19.17], [-6.4, -4.48, 19.35], [-2.55, -7.41, 6.81], [-1.28, -8.07, 6.59], [-1.28, -9.03, 7.81], [-2.55, -9.91, 7.83], [0.0, -0.0, 9.15], [-1.28, -8.13, 9.14], [-1.28, -9.03, 10.4], [-2.55, -9.93, 10.4], [-2.55, -7.22, 11.68], [-1.28, -8.12, 11.68], [-1.28, -9.03, 12.96], [-2.55, -9.93, 12.96], [5.11, -7.22, 14.23], [-1.28, -8.12, 14.23], [-1.28, -9.03, 15.51], [-2.55, -9.93, 15.51], [-0.0, -0.0, 16.76], [-1.27, -8.13, 16.78], [-1.28, -9.02, 18.1], [-2.55, -9.91, 18.08], [-0.03, -0.14, 19.16], [-1.28, -8.06, 19.32], [2.55, -3.8, 6.81], [-3.83, -8.07, 6.59], [3.83, -5.42, 7.81], [2.55, -6.3, 7.83], [2.55, -7.22, 9.15], [-3.83, -8.13, 9.14], [3.83, -5.42, 10.4], [2.55, -6.32, 10.4], [2.55, -3.61, 11.68], [-3.83, -8.12, 11.68], [3.83, -5.42, 12.96], [2.55, -6.32, 12.96], [2.55, -7.22, 14.23], [-3.83, -8.12, 14.23], [3.83, -5.42, 15.51], [2.55, -6.32, 15.51], [2.55, -7.23, 16.76], [-3.83, -8.12, 16.78], [3.83, -5.42, 18.05], [2.55, -6.3, 18.08], [2.54, -7.39, 19.13], [-3.81, -8.09, 19.34], [-5.11, -3.8, 6.81], [-3.83, -4.46, 6.59], [-3.83, -5.42, 7.81], [-5.11, -6.3, 7.83], [2.55, -3.61, 9.15], [-3.83, -4.51, 9.14], [-3.83, -5.42, 10.4], [-5.11, -6.32, 10.4], [-5.11, -3.61, 11.68], [-3.83, -4.51, 11.68], [-3.83, -5.42, 12.96], [-5.11, -6.32, 12.96], [-5.11, -7.22, 14.23], [-3.83, -4.51, 14.23], [-3.83, -5.42, 15.51], [-5.11, -6.32, 15.51], [2.56, -3.61, 16.76], [-3.83, -4.51, 16.78], [-3.83, -5.41, 18.06], [-5.1, -6.3, 18.08], [2.57, -3.76, 19.14], [-3.82, -4.48, 19.36], [-2.54, -7.73, 38.21], [-2.15, -6.02, 36.79], [0.08, -3.73, 36.87], [-1.72, -4.23, 35.86], [-0.76, -7.34, 35.76], [-2.59, -7.83, 34.81], [-0.34, -5.52, 34.82], [-0.35, -5.55, 32.76], [-2.58, -7.81, 32.76], [-0.34, -5.56, 30.69], [-2.57, -7.81, 30.69], [0.08, -3.74, 29.69], [-2.15, -6.0, 29.69], [-0.78, -7.35, 28.68], [-1.73, -4.19, 28.68], [-1.73, -4.2, 26.61], [-0.77, -7.35, 26.61], [-1.68, -4.18, 24.56], [-0.76, -7.35, 24.57], [-2.54, -7.81, 23.57], [-0.4, -5.54, 23.55], [-2.18, -5.99, 22.59], [-1.25, -9.18, 22.55], [-3.79, -6.18, 21.01], [1.93, -3.22, 38.21], [-5.34, -5.12, 36.79], [-3.11, -2.82, 36.87], [-4.91, -3.32, 35.86], [-3.96, -6.44, 35.76], [1.87, -3.31, 34.81], [-3.53, -4.61, 34.82], [-3.54, -4.65, 32.76], [1.89, -3.29, 32.76], [-3.53, -4.65, 30.69], [1.89, -3.3, 30.69], [-3.11, -2.84, 29.69], [-5.34, -5.1, 29.69], [-3.97, -6.44, 28.68], [-4.92, -3.28, 28.68], [-4.92, -3.29, 26.61], [-3.96, -6.45, 26.61], [-4.92, -3.29, 24.57], [-3.94, -6.46, 24.59], [1.9, -3.28, 23.65], [-3.52, -4.59, 23.57], [-5.33, -5.13, 22.57], [-4.39, -8.23, 22.56], [0.72, -2.31, 20.98], [0.65, -8.63, 38.21], [1.04, -6.92, 36.79], [3.27, -4.63, 36.87], [1.47, -5.13, 35.86], [2.43, -8.24, 35.76], [0.6, -8.73, 34.81], [2.85, -6.42, 34.82], [2.85, -6.45, 32.76], [0.61, -8.71, 32.76], [2.85, -6.46, 30.69], [0.62, -8.72, 30.69], [3.27, -4.65, 29.69], [1.04, -6.9, 29.69], [2.42, -8.25, 28.68], [1.46, -5.09, 28.68], [1.46, -5.1, 26.61], [2.42, -8.26, 26.61], [1.45, -5.11, 24.58], [2.42, -8.27, 24.56], [0.61, -8.77, 23.4], [2.84, -6.46, 23.64], [1.04, -6.9, 22.61], [-3.12, -2.85, 22.58], [1.28, -5.74, 20.97], [-1.27, -2.31, 38.21], [-0.87, -0.6, 36.79], [-1.2, -9.14, 36.87], [-3.0, -9.64, 35.86], [0.51, -1.92, 35.76], [-1.32, -2.41, 34.81], [-6.72, -3.71, 34.82], [-6.73, -3.74, 32.76], [-1.3, -2.39, 32.76], [-6.72, -3.75, 30.69], [-1.3, -2.4, 30.69], [-1.2, -9.16, 29.69], [-0.88, -0.58, 29.69], [0.5, -1.93, 28.68], [-3.01, -9.6, 28.68], [-3.0, -9.61, 26.61], [0.51, -1.94, 26.61], [-3.0, -9.62, 24.59], [0.49, -1.95, 24.57], [-1.35, -2.37, 23.47], [-6.72, -3.73, 23.56], [-0.86, -0.53, 22.53], [0.12, -3.71, 22.51], [-3.18, -9.65, 21.04]], "relaxed_positions_A": [[-0.0, -7.41, 6.81], [1.28, -8.07, 6.59], [-3.83, -1.81, 7.81], [-5.11, -2.69, 7.83], [-5.11, -3.61, 9.15], [1.28, -8.13, 9.14], [-3.83, -1.81, 10.4], [-5.11, -2.71, 10.4], [0.0, -7.22, 11.68], [1.28, -8.12, 11.68], [-3.83, -1.81, 12.96], [-5.11, -2.71, 12.96], [-5.11, -3.61, 14.23], [1.28, -8.12, 14.23], [-3.83, -1.81, 15.51], [-5.11, -2.71, 15.51], [-5.11, -3.62, 16.77], [1.27, -8.14, 16.78], [-3.83, -1.83, 18.12], [-5.12, -2.72, 18.1], [-5.12, -3.8, 19.16], [1.27, -8.11, 19.3], [-2.55, -3.8, 6.81], [-1.28, -4.46, 6.59], [-1.28, -5.42, 7.81], [-2.55, -6.3, 7.83], [-2.55, -7.22, 9.15], [-1.28, -4.51, 9.14], [-1.28, -5.42, 10.4], [-2.55, -6.32, 10.4], [-2.55, -3.61, 11.68], [-1.28, -4.51, 11.68], [-1.28, -5.42, 12.96], [-2.55, -6.32, 12.96], [-2.55, -7.22, 14.23], [-1.28, -4.51, 14.23], [-1.28, -5.42, 15.51], [-2.55, -6.32, 15.51], [-2.55, -7.23, 16.77], [-1.27, -4.52, 16.78], [-1.26, -5.4, 18.12], [-2.55, -6.29, 18.08], [-2.52, -7.37, 19.14], [-1.27, -4.45, 19.35], [2.55, -7.41, 6.81], [-1.28, -0.85, 6.59], [-1.28, -1.81, 7.81], [-2.55, -2.69, 7.83], [-2.55, -3.61, 9.15], [-1.28, -0.9, 9.14], [-1.28, -1.81, 10.4], [-2.55, -2.71, 10.4], [2.55, -7.22, 11.68], [-1.28, -0.9, 11.68], [-1.28, -1.81, 12.96], [-2.55, -2.71, 12.96], [-2.55, -3.61, 14.23], [-1.28, -0.9, 14.23], [-1.28, -1.81, 15.51], [-2.55, -2.71, 15.51], [-2.54, -3.62, 16.78], [-1.28, -0.91, 16.78], [-1.28, -1.81, 18.11], [-2.56, -2.71, 18.1], [-2.54, -3.8, 19.16], [-1.3, -0.87, 19.31], [-0.0, -3.8, 6.81], [1.28, -4.46, 6.59], [1.28, -5.42, 7.81], [-0.0, -6.3, 7.83], [0.0, -7.22, 9.15], [1.28, -4.51, 9.14], [1.28, -5.42, 10.4], [0.0, -6.32, 10.4], [0.0, -3.61, 11.68], [1.28, -4.51, 11.68], [1.28, -5.42, 12.96], [0.0, -6.32, 12.96], [0.0, -7.22, 14.23], [1.28, -4.51, 14.23], [1.28, -5.42, 15.51], [0.0, -6.32, 15.51], [-0.0, -7.23, 16.78], [1.28, -4.51, 16.78], [1.28, -5.42, 18.07], [0.01, -6.3, 18.09], [0.02, -7.39, 19.17], [1.3, -4.46, 19.3], [-0.0, -0.19, 6.81], [-6.38, -4.46, 6.59], [1.28, -1.81, 7.81], [-0.0, -2.69, 7.83], [0.0, -3.61, 9.15], [-6.38, -4.51, 9.14], [-6.38, -5.42, 10.4], [0.0, -2.71, 10.4], [0.0, 0.0, 11.68], [-6.38, -4.51, 11.68], [-6.38, -5.42, 12.96], [0.0, -2.71, 12.96], [0.0, -3.61, 14.23], [-6.38, -4.51, 14.23], [1.28, -1.81, 15.51], [0.0, -2.71, 15.51], [-0.0, -3.61, 16.78], [-6.38, -4.52, 16.78], [1.26, -1.81, 18.08], [0.0, -2.69, 18.07], [-0.0, -3.69, 19.25], [-6.41, -4.47, 19.36], [-2.55, -7.41, 6.81], [-1.28, -8.07, 6.59], [-1.28, -9.03, 7.81], [-2.55, -9.91, 7.83], [0.0, -0.0, 9.15], [-1.28, -8.13, 9.14], [-1.28, -9.03, 10.4], [-2.55, -9.93, 10.4], [-2.55, -7.22, 11.68], [-1.28, -8.12, 11.68], [-1.28, -9.03, 12.96], [-2.55, -9.93, 12.96], [5.11, -7.22, 14.23], [-1.28, -8.12, 14.23], [-1.28, -9.03, 15.51], [-2.55, -9.93, 15.51], [-0.0, -0.01, 16.78], [-1.28, -8.13, 16.78], [-1.28, -9.03, 18.12], [-2.56, -9.92, 18.08], [-0.05, -0.11, 19.23], [-1.27, -8.06, 19.33], [2.55, -3.8, 6.81], [-3.83, -8.07, 6.59], [3.83, -5.42, 7.81], [2.55, -6.3, 7.83], [2.55, -7.22, 9.15], [-3.83, -8.13, 9.14], [3.83, -5.42, 10.4], [2.55, -6.32, 10.4], [2.55, -3.61, 11.68], [-3.83, -8.12, 11.68], [3.83, -5.42, 12.96], [2.55, -6.32, 12.96], [2.55, -7.22, 14.23], [-3.83, -8.12, 14.23], [3.83, -5.42, 15.51], [2.55, -6.32, 15.51], [2.55, -7.24, 16.77], [-3.83, -8.12, 16.78], [3.83, -5.43, 18.07], [2.55, -6.31, 18.08], [2.53, -7.41, 19.16], [-3.8, -8.09, 19.32], [-5.11, -3.8, 6.81], [-3.83, -4.46, 6.59], [-3.83, -5.42, 7.81], [-5.11, -6.3, 7.83], [2.55, -3.61, 9.15], [-3.83, -4.51, 9.14], [-3.83, -5.42, 10.4], [-5.11, -6.32, 10.4], [-5.11, -3.61, 11.68], [-3.83, -4.51, 11.68], [-3.83, -5.42, 12.96], [-5.11, -6.32, 12.96], [-5.11, -7.22, 14.23], [-3.83, -4.51, 14.23], [-3.83, -5.42, 15.51], [-5.11, -6.32, 15.51], [2.55, -3.62, 16.77], [-3.83, -4.52, 16.78], [-3.82, -5.42, 18.08], [-5.1, -6.3, 18.08], [2.58, -3.75, 19.17], [-3.84, -4.48, 19.36], [-2.62, -7.66, 38.23], [-2.22, -5.95, 36.8], [0.01, -3.66, 36.89], [-1.8, -4.16, 35.87], [-0.84, -7.27, 35.77], [-2.67, -7.76, 34.83], [-0.41, -5.45, 34.83], [-0.42, -5.48, 32.77], [-2.65, -7.74, 32.77], [-0.41, -5.49, 30.71], [-2.65, -7.74, 30.71], [0.01, -3.68, 29.7], [-2.23, -5.93, 29.7], [-0.85, -7.28, 28.69], [-1.81, -4.12, 28.69], [-1.8, -4.13, 26.63], [-0.84, -7.29, 26.63], [-1.76, -4.11, 24.54], [-0.83, -7.28, 24.55], [-2.62, -7.75, 23.59], [-0.48, -5.49, 23.55], [-2.27, -5.94, 22.56], [-1.35, -9.12, 22.55], [-3.89, -6.16, 21.06], [1.85, -3.15, 38.23], [-5.41, -5.05, 36.8], [-3.18, -2.76, 36.89], [-4.99, -3.26, 35.87], [-4.03, -6.37, 35.77], [1.8, -3.24, 34.83], [-3.6, -4.55, 34.83], [-3.61, -4.58, 32.77], [1.82, -3.22, 32.77], [-3.6, -4.59, 30.71], [1.82, -3.23, 30.71], [-3.18, -2.77, 29.7], [-5.42, -5.03, 29.7], [-4.04, -6.38, 28.69], [-5.0, -3.22, 28.69], [-4.99, -3.22, 26.63], [-4.04, -6.38, 26.63], [-5.0, -3.23, 24.56], [-4.03, -6.4, 24.58], [1.81, -3.21, 23.69], [-3.6, -4.53, 23.58], [-5.43, -5.08, 22.54], [-4.44, -8.18, 22.51], [0.69, -2.29, 20.98], [0.58, -8.56, 38.23], [0.97, -6.85, 36.8], [3.2, -4.56, 36.89], [1.4, -5.06, 35.87], [2.35, -8.17, 35.77], [0.52, -8.66, 34.83], [2.78, -6.35, 34.83], [2.77, -6.38, 32.77], [0.54, -8.64, 32.77], [2.78, -6.39, 30.71], [0.54, -8.65, 30.71], [3.2, -4.58, 29.7], [0.97, -6.84, 29.7], [2.34, -8.18, 28.69], [1.39, -5.02, 28.69], [1.39, -5.03, 26.63], [2.35, -8.19, 26.63], [1.37, -5.04, 24.56], [2.35, -8.21, 24.54], [0.53, -8.71, 23.4], [2.75, -6.4, 23.67], [0.96, -6.84, 22.6], [-3.2, -2.8, 22.56], [1.27, -5.71, 20.97], [-1.34, -2.25, 38.23], [-0.94, -0.54, 36.8], [-1.27, -9.07, 36.89], [-3.07, -9.58, 35.87], [0.44, -1.85, 35.77], [-1.39, -2.34, 34.83], [-6.8, -3.64, 34.83], [-6.8, -3.68, 32.77], [-1.38, -2.32, 32.77], [-6.8, -3.68, 30.71], [-1.37, -2.33, 30.71], [-1.27, -9.09, 29.7], [-0.95, -0.52, 29.7], [0.43, -1.86, 28.69], [-3.08, -9.54, 28.69], [-3.08, -9.54, 26.63], [0.43, -1.87, 26.63], [-3.09, -9.56, 24.58], [0.41, -1.89, 24.56], [-1.44, -2.3, 23.46], [-6.8, -3.67, 23.59], [-0.93, -0.46, 22.5], [0.06, -3.65, 22.47], [-3.21, -9.59, 21.04]], "largest_force_eV_per_A": 0.123}, "notes_on_the_results": {"warnings": ["In the slab of AgScO₂, the elements' potentials have shifted from the bulk's by amounts that differ by 0.28 eV, and their mean places its edges.", "Alone, the slab of AgScO₂ has states deep in its gap, as a face that isn't fully reconstructed does. Its bare levels, the dipole and the work may therefore be far from a real surface's, and so may the line-up where the crystals hardly bond.", "The joined cell has rearranged, moving an atom of Ag in AgScO₂ by 1.9 Å, and another search could end elsewhere.", "Alone, the slab of AgScO₂ has rearranged, moving an atom of Ag by 1.9 Å. Its bare levels are that slab's, and the work is measured against it."]}, "run_times": ["structure search with the learned potential PET-MAD and D3 (272 atoms): 649 s on 16 vCPUs (Intel Xeon).", "r²SCAN+rVV10 potentials and edges of a bulk crystal in our DFT code, 2 runs (2 to 4 atoms): 5 s each on 16 vCPUs (AMD EPYC).", "HSE06 band edges of a bulk crystal in our DFT code, 2 runs (2 to 4 atoms): 6 to 9 s each on 16 vCPUs (AMD EPYC).", "r²SCAN+rVV10 relaxation of a slab in our DFT code, 4 runs (96 to 272 atoms): 54 to 1,436 s each on 16 vCPUs (AMD EPYC, Intel Xeon).", "r²SCAN+rVV10 single point of a slab in our DFT code, 3 runs (96 to 272 atoms): 71 to 842 s each on 16 vCPUs (AMD EPYC, Intel Xeon)."]}